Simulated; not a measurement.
{"material": "Fm-3m NiSi₂(110) on R3m CsGeI₃(11-20)", "family": "metals on semiconductors and insulators", "design": {"substrate": "CsGeI3", "film": "NiSi2", "fit": 1}, "method": "One abrupt interface between two stoichiometric slabs in vacuum, at 0 K, with the film strained to the substrate. Indices are on the axes of each space group's standard setting. Each crystal was relaxed beforehand in r²SCAN+rVV10 in VASP. The learned potential PET-MAD ranked its faces and endings, and with D3 chose the arrangement, and but for magnetic metals and some other magnets set the film's thinning and inner displacements and each slab's far face, which DFT holds as they are. r²SCAN+rVV10 in our DFT code (PAW, 480 eV, dipole correction) relaxed up to 6 Å on each side of the interface, and the same atoms of each slab alone, for up to three pairs of endings. The values are those of the pair with the highest work of separation less the cost of its two cuts, which is the potential's less what the bare slabs gain in DFT. Band edges are those of the unstrained bulk crystals in HSE06, plus any spin–orbit shift from r²SCAN in VASP, lined up by the atoms' potentials in each slab's middle, and followed to the interface along any field there.", "check_against_measurements": {"summary": "The barriers were compared with published measurements on 249 pairs, whatever face was measured and with a pair's two barriers related by its measured gap, and were 0.45 eV off for electrons and 0.53 for holes (root mean square), with the largest misses on wide gaps. Their differences between two substrates under one metal beat predicting none, though for electrons only narrowly without the gaps of over 5 eV, but those between two metals on one substrate didn't: they were 0.44 eV off against 0.38, though 70% of those measured at 0.2 eV or more had the right sign. The works were compared with those of 62 pairs, mostly from liquid drops on ceramics or glass and then raised by 28% (the median by which the solid metals' calculated surface energies exceed their liquids' measured surface tensions), and were 0.76 J/m² too high on average, most of all on nitrides, SiC and diamond, and their differences were worse than predicting none (1.04 against 0.54 J/m²). The dipole is unchecked. Where two metals' barriers were calculated to differ by 0.65 eV or more, the measured difference was typically a third of that, so a ranking of metals is the calculation's, and may not hold in real contacts. The 25 electron barriers that were calculated at 0.6 eV or less, with 1.5 eV or more for holes, were 0.5 eV too low on average. About a fifth of the library was added after this comparison: most of its magnets, ordered alloys and semimetals, every crystal of over 24 atoms, and those with Pr, Nd or a noble gas. Eleven electron barriers with those metals, seven of them Cr's, were then 0.77 eV off, or 0.43 without Cr on BN, which was 2.2 eV too low. Three more were stopped unfinished.", "properties": {"electron barrier": {"bar": "missed, with an error in a change of substrate of 0.63 eV, against a bar of 0.40 and 1.31 for predicting no change", "least_change_taken_as_resolved": "0.65 eV"}, "hole barrier": {"bar": "missed, with an error in a change of substrate of 0.80 eV, against a bar of 0.40 and 1.71 for predicting no change", "least_change_taken_as_resolved": "0.8 eV"}}, "failed": {"a barrier's change between two metals on one substrate": "an error of 0.44 eV, against a bar of 0.40 and 0.38 for predicting no change", "work of separation": "an error in a change of 1.04 J/m², against a bar of 0.45 and 0.54 for predicting no change"}}, "known_limit": "Against measurements of liquid metals on crystals with a gap, this method's works of separation did worse than predicting no change. They are those of ideal, clean faces, and can be many times the measured ones, above all on diamond, SiC and nitrides.", "warnings": ["Nothing tests how far the two crystals would react in time, or whether this interface could be grown. Other faces, endings or oxygen contents can give very different values."], "caution": "Some of these results are doubtful; see the notes after them.", "substrate": {"formula": "CsGeI3", "space_group": "R3m", "lattice_lengths_A": [8.339, 8.339, 10.515], "face": "(11-20)", "cells_in_the_ending": 1, "outer_planes_before_relaxing": "I, CsGeI at 2.1 Å (the cut goes through a plane of I₂, and leaves it partly filled, with I)", "on_the_relaxed_bare_face": "each element's outermost atom lies at a depth of 0.0 Å for I, 1.6 Å for Ge and 2.1 Å for Cs", "hse06_gap_eV": 1.07, "r2scan_rvv10_gap_without_spin_orbit_coupling_eV": 0.84, "spin_orbit_coupling_included": true, "bare_ionisation_energy_eV": 5.18, "bare_electron_affinity_eV": 4.12}, "film": {"formula": "NiSi2", "space_group": "Fm-3m", "lattice_lengths_A": [5.375, 5.375, 5.375], "face": "(110)", "cells_in_the_ending": 1, "outer_planes_before_relaxing": "NiSi₂, NiSi₂ at 1.9 Å", "on_the_relaxed_bare_face": "each element's outermost atom lies at a depth of 0.0 Å for Si and 0.1 Å for Ni", "note": "The lattice lengths are the unstrained crystal's, and the bare levels the strained film's.", "bare_work_function_eV": 4.58}, "fit": "8 cells of NiSi₂(110) on 3 of CsGeI₃(11-20), with [001] along [0001], in 151.9 Å² and 258 atoms; the film is strained by −2.2% and −5.0% in the plane and +3.4% along its normal", "values": {"electron_barrier_eV": 0.38, "hole_barrier_eV": 0.69, "work_of_separation_J_per_m2": 0.24, "shortest_distance_across_A": 2.67, "interface_dipole_eV": 0.08}, "standard_errors": {}, "definitions": {"electron_barrier_eV": "The substrate's conduction edge less the Fermi level.", "hole_barrier_eV": "The Fermi level less the substrate's valence edge.", "work_of_separation_J_per_m2": "The energy to part the interface into two relaxed slabs, with the film still strained.", "shortest_distance_across_A": "The shortest distance between an atom of the substrate and one of the film.", "interface_dipole_eV": "How far joining raises the film's levels against the substrate's, from where a common vacuum level puts them."}, "search": ["the learned potential PET-MAD, with D3's dispersion, relaxed 32 placings, and has a work of separation of 0.20 J/m² for this one", "CsGeI₃ ends, before relaxing and in one cell of its face, in I, CsGeI at 2.1 Å (the cut goes through a plane of I₂, and leaves it partly filled, with I)", "NiSi₂ ends, before relaxing and in one cell of its face, in NiSi₂, NiSi₂ at 1.9 Å"], "other_endings": [], "bonding": "shortest distance across 2.67 Å (Ni–I, the film's atom first); contacts within 1.17 times their covalent radii and 0.7 Å of both atoms' shortest: Ni–I 1.3 per nm² at 2.67–2.70 Å, Si–Cs 0.7 per nm² at 3.82 Å, Ni–Cs 0.7 per nm² at 4.05 Å", "structure": {"cell_A": [[6.188, 8.501, 0.0], [-11.678, 8.501, 0.0], [0.0, 0.0, 51.84]], "symbols": "I Cs Ge I I I Cs Ge I I I Cs Ge I I I Cs Ge I I I Cs Ge I I I Cs Ge I I I Cs Ge I I I Cs Ge I I I Cs Ge I I I Cs Ge I I I Cs Ge I I I Cs Ge I I I Cs Ge I I I Cs Ge I I I Cs Ge I I I Cs Ge I I I Cs Ge I I I Cs Ge I I Ni Si Si Ni Si Si Ni Si Si Ni Si Si Ni Si Si Ni Si Si Ni Si Si Ni Si Si Ni Si Si Ni Si Si Ni Si Si Ni Si Si Ni Si Si Ni Si Si Ni Si Si Ni Si Si Ni Si Si Ni Si Si Ni Si Si Ni Si Si Ni Si Si Ni Si Si Ni Si Si Ni Si Si Ni Si Si Ni Si Si Ni Si Si Ni Si Si Ni Si Si Ni Si Si Ni Si Si Ni Si Si Ni Si Si Ni Si Si Ni Si Si Ni Si Si Ni Si Si Ni Si Si Ni Si Si Ni Si Si Ni Si Si Ni Si Si Ni Si Si Ni Si Si Ni Si Si Ni Si Si Ni Si Si Ni Si Si Ni Si Si Ni Si Si Ni Si Si Ni Si Si Ni Si Si Ni Si Si Ni Si Si Ni Si Si", "substrate_atoms": 90, "positions_from_the_learned_potential_A": [[-2.55, 11.3, 6.66], [-5.79, 4.22, 8.81], [-2.54, 9.1, 8.25], [-5.78, 8.53, 8.33], [-2.69, 10.47, 10.63], [-2.58, 14.81, 10.56], [-5.72, 8.5, 12.67], [-2.45, 13.0, 12.67], [0.3, 12.72, 12.67], [-2.6, 14.82, 14.73], [-2.71, 10.57, 14.77], [0.35, 12.75, 16.84], [-2.56, 8.75, 16.84], [-5.78, 8.47, 16.84], [-2.71, 10.57, 18.9], [-2.6, 14.82, 18.94], [-5.72, 8.5, 21.01], [-2.45, 13.0, 21.01], [0.3, 12.72, 21.01], [-2.6, 14.82, 23.07], [-2.71, 10.57, 23.11], [0.35, 12.75, 25.18], [-2.56, 8.75, 25.18], [-5.78, 8.47, 25.18], [-2.55, 10.6, 27.27], [-2.54, 14.58, 27.15], [-6.18, 8.52, 29.07], [-2.57, 13.04, 29.39], [-6.04, 4.53, 29.98], [-9.27, 6.93, 30.79], [-8.51, 11.3, 6.66], [-5.56, 12.72, 8.81], [-8.49, 9.1, 8.25], [6.13, 8.53, 8.33], [-8.64, 10.47, 10.63], [3.15, 6.31, 10.56], [-5.49, 17.0, 12.67], [-8.4, 13.0, 12.67], [-5.66, 12.72, 12.67], [3.13, 6.32, 14.73], [-8.67, 10.57, 14.77], [-5.61, 12.75, 16.84], [-8.52, 8.75, 16.84], [6.14, 8.47, 16.84], [-8.67, 10.57, 18.9], [3.13, 6.32, 18.94], [-5.49, 17.0, 21.01], [-8.4, 13.0, 21.01], [-5.66, 12.72, 21.01], [3.13, 6.32, 23.07], [-8.67, 10.57, 23.11], [-5.61, 12.75, 25.18], [-8.52, 8.75, 25.18], [6.14, 8.47, 25.18], [-8.77, 10.58, 27.28], [3.07, 5.99, 26.94], [0.33, 1.73, 30.0], [3.41, 4.99, 29.45], [-5.72, 12.45, 29.32], [4.12, 7.41, 30.35], [-2.78, 2.8, 6.66], [0.16, 4.22, 8.81], [3.42, 9.1, 8.25], [0.18, 8.53, 8.33], [3.27, 10.47, 10.63], [-2.81, 6.31, 10.56], [0.23, 8.5, 12.67], [-2.68, 4.5, 12.67], [0.06, 4.21, 12.67], [-2.83, 6.32, 14.73], [3.24, 10.57, 14.77], [0.11, 4.25, 16.84], [3.39, 8.75, 16.84], [0.18, 8.47, 16.84], [3.24, 10.57, 18.9], [-2.83, 6.32, 18.94], [0.23, 8.5, 21.01], [-2.68, 4.5, 21.01], [0.06, 4.21, 21.01], [-2.83, 6.32, 23.07], [3.24, 10.57, 23.11], [0.11, 4.25, 25.18], [3.39, 8.75, 25.18], [0.18, 8.47, 25.18], [-2.72, 2.21, 27.24], [-3.19, 6.33, 27.49], [0.82, 9.27, 29.5], [-2.7, 5.94, 30.17], [-0.04, 5.56, 29.82], [-2.86, 8.69, 30.7], [5.64, 8.55, 45.08], [-1.16, 2.27, 45.18], [0.25, 4.21, 45.18], [-0.46, 3.24, 43.08], [1.8, 3.27, 43.23], [0.2, 1.08, 43.23], [5.64, 8.55, 41.23], [-1.21, 2.2, 41.23], [0.29, 4.27, 41.23], [-0.46, 3.24, 39.3], [1.81, 3.28, 39.3], [0.2, 1.07, 39.3], [5.64, 8.55, 37.39], [-1.21, 2.2, 37.38], [0.3, 4.27, 37.38], [-0.46, 3.24, 35.53], [1.8, 3.27, 35.37], [0.2, 1.08, 35.42], [5.63, 8.57, 33.56], [-1.19, 2.26, 33.46], [0.25, 4.2, 33.43], [2.55, 4.3, 45.08], [1.93, 6.52, 45.18], [3.34, 8.46, 45.18], [2.64, 7.49, 43.08], [4.89, 7.52, 43.23], [3.3, 5.33, 43.23], [2.55, 4.3, 41.23], [1.88, 6.45, 41.23], [3.39, 8.52, 41.23], [2.64, 7.49, 39.3], [4.9, 7.53, 39.3], [3.29, 5.32, 39.3], [2.55, 4.3, 37.38], [1.88, 6.45, 37.39], [3.39, 8.53, 37.39], [2.63, 7.48, 35.55], [4.89, 7.52, 35.4], [3.3, 5.32, 35.37], [2.55, 4.3, 33.51], [1.93, 6.51, 33.45], [3.32, 8.46, 33.46], [2.72, 10.68, 45.08], [-4.08, 4.39, 45.18], [-2.67, 6.33, 45.18], [-3.38, 5.36, 43.08], [-1.12, 5.4, 43.23], [-2.72, 3.2, 43.23], [2.72, 10.68, 41.23], [-4.13, 4.33, 41.23], [-2.62, 6.4, 41.23], [-3.38, 5.36, 39.3], [-1.11, 5.41, 39.3], [-2.72, 3.2, 39.3], [2.72, 10.68, 37.38], [-4.13, 4.34, 37.37], [-2.63, 6.4, 37.37], [-3.38, 5.37, 35.51], [-1.12, 5.4, 35.39], [-2.73, 3.2, 35.38], [2.71, 10.67, 33.53], [-4.08, 4.37, 33.43], [-2.64, 6.28, 33.42], [-0.37, 6.43, 45.08], [-0.99, 8.64, 45.18], [0.42, 10.58, 45.18], [-0.28, 9.61, 43.08], [1.98, 9.65, 43.23], [0.38, 7.45, 43.23], [-0.37, 6.43, 41.23], [-1.04, 8.58, 41.23], [0.47, 10.65, 41.23], [-0.28, 9.61, 39.3], [1.98, 9.66, 39.3], [0.37, 7.45, 39.3], [-0.38, 6.43, 37.38], [-1.04, 8.58, 37.38], [0.47, 10.65, 37.38], [-0.29, 9.62, 35.53], [1.98, 9.64, 35.39], [0.38, 7.44, 35.4], [-0.36, 6.41, 33.53], [-0.93, 8.61, 33.48], [0.43, 10.57, 33.42], [-0.2, 12.8, 45.08], [-7.0, 6.52, 45.18], [-5.59, 8.46, 45.18], [-6.3, 7.49, 43.08], [-4.04, 7.52, 43.23], [-5.64, 5.33, 43.23], [-0.2, 12.8, 41.23], [-7.05, 6.45, 41.23], [-5.54, 8.52, 41.23], [-6.3, 7.49, 39.3], [-4.03, 7.53, 39.3], [-5.64, 5.32, 39.3], [-0.19, 12.8, 37.37], [-7.04, 6.46, 37.37], [-5.54, 8.52, 37.37], [-6.28, 7.49, 35.51], [-4.02, 7.54, 35.31], [-5.64, 5.31, 35.36], [-0.21, 12.79, 33.46], [-6.97, 6.5, 33.47], [-5.62, 8.46, 33.42], [-3.29, 8.55, 45.08], [-3.91, 10.77, 45.18], [-2.5, 12.71, 45.18], [-3.2, 11.74, 43.08], [-0.94, 11.77, 43.23], [-2.54, 9.58, 43.23], [-3.29, 8.55, 41.23], [-3.96, 10.7, 41.23], [-2.45, 12.77, 41.23], [-3.2, 11.74, 39.3], [-0.94, 11.78, 39.3], [-2.55, 9.57, 39.3], [-3.29, 8.56, 37.34], [-3.95, 10.71, 37.37], [-2.45, 12.77, 37.37], [-3.2, 11.74, 35.5], [-0.94, 11.78, 35.36], [-2.55, 9.57, 35.31], [-3.28, 8.55, 33.38], [-3.95, 10.8, 33.43], [-2.49, 12.68, 33.42], [-3.12, 14.93, 45.08], [-9.92, 8.64, 45.18], [-8.51, 10.58, 45.18], [-9.22, 9.61, 43.08], [-6.96, 9.65, 43.23], [-8.56, 7.45, 43.23], [-3.12, 14.93, 41.23], [-9.97, 8.58, 41.23], [-8.46, 10.65, 41.23], [-9.22, 9.61, 39.3], [-6.95, 9.66, 39.3], [-8.56, 7.45, 39.3], [-3.11, 14.93, 37.34], [-9.97, 8.58, 37.38], [-8.46, 10.65, 37.38], [-9.21, 9.61, 35.53], [-6.95, 9.65, 35.38], [-8.55, 7.45, 35.33], [-3.12, 14.94, 33.4], [-9.97, 8.69, 33.49], [-8.51, 10.59, 33.41], [-6.21, 10.68, 45.08], [-6.83, 12.89, 45.18], [-5.42, 14.83, 45.18], [-6.12, 13.86, 43.08], [-3.86, 13.9, 43.23], [-5.46, 11.7, 43.23], [-6.21, 10.68, 41.23], [-6.88, 12.83, 41.23], [-5.37, 14.9, 41.23], [-6.12, 13.87, 39.3], [-3.86, 13.91, 39.3], [-5.47, 11.7, 39.3], [-6.21, 10.68, 37.38], [-6.87, 12.83, 37.37], [-5.36, 14.9, 37.38], [-6.11, 13.86, 35.53], [-3.86, 13.91, 35.32], [-5.47, 11.7, 35.37], [-6.23, 10.66, 33.51], [-6.83, 12.89, 33.4], [-5.46, 14.85, 33.46]], "relaxed_positions_A": [[-2.55, 11.3, 6.66], [-5.79, 4.22, 8.81], [-2.54, 9.1, 8.25], [-5.78, 8.53, 8.33], [-2.69, 10.47, 10.63], [-2.58, 14.81, 10.56], [-5.72, 8.5, 12.67], [-2.45, 13.0, 12.67], [0.3, 12.72, 12.67], [-2.6, 14.82, 14.73], [-2.71, 10.57, 14.77], [0.35, 12.75, 16.84], [-2.56, 8.75, 16.84], [-5.78, 8.47, 16.84], [-2.71, 10.57, 18.9], [-2.6, 14.82, 18.94], [-5.72, 8.5, 21.01], [-2.45, 13.0, 21.01], [0.3, 12.72, 21.01], [-2.6, 14.82, 23.07], [-2.71, 10.57, 23.11], [0.35, 12.75, 25.18], [-2.56, 8.75, 25.18], [-5.78, 8.47, 25.18], [-2.58, 10.59, 27.23], [-2.55, 14.56, 27.1], [-6.19, 8.46, 29.02], [-2.57, 13.08, 29.38], [-6.01, 4.57, 29.92], [-9.28, 6.94, 30.74], [-8.51, 11.3, 6.66], [-5.56, 12.72, 8.81], [-8.49, 9.1, 8.25], [6.13, 8.53, 8.33], [-8.64, 10.47, 10.63], [3.15, 6.31, 10.56], [-5.49, 17.0, 12.67], [-8.4, 13.0, 12.67], [-5.66, 12.72, 12.67], [3.13, 6.32, 14.73], [-8.67, 10.57, 14.77], [-5.61, 12.75, 16.84], [-8.52, 8.75, 16.84], [6.14, 8.47, 16.84], [-8.67, 10.57, 18.9], [3.13, 6.32, 18.94], [-5.49, 17.0, 21.01], [-8.4, 13.0, 21.01], [-5.66, 12.72, 21.01], [3.13, 6.32, 23.07], [-8.67, 10.57, 23.11], [-5.61, 12.75, 25.18], [-8.52, 8.75, 25.18], [6.14, 8.47, 25.18], [-8.75, 10.59, 27.24], [3.07, 5.99, 26.98], [0.39, 1.8, 29.99], [3.45, 5.04, 29.53], [-5.74, 12.41, 29.36], [4.23, 7.48, 30.27], [-2.78, 2.8, 6.66], [0.16, 4.22, 8.81], [3.42, 9.1, 8.25], [0.18, 8.53, 8.33], [3.27, 10.47, 10.63], [-2.81, 6.31, 10.56], [0.23, 8.5, 12.67], [-2.68, 4.5, 12.67], [0.06, 4.21, 12.67], [-2.83, 6.32, 14.73], [3.24, 10.57, 14.77], [0.11, 4.25, 16.84], [3.39, 8.75, 16.84], [0.18, 8.47, 16.84], [3.24, 10.57, 18.9], [-2.83, 6.32, 18.94], [0.23, 8.5, 21.01], [-2.68, 4.5, 21.01], [0.06, 4.21, 21.01], [-2.83, 6.32, 23.07], [3.24, 10.57, 23.11], [0.11, 4.25, 25.18], [3.39, 8.75, 25.18], [0.18, 8.47, 25.18], [-2.76, 2.22, 27.2], [-3.14, 6.34, 27.44], [0.78, 9.24, 29.51], [-2.74, 5.92, 30.13], [-0.05, 5.56, 29.81], [-2.92, 8.66, 30.69], [5.64, 8.55, 45.1], [-1.16, 2.27, 45.21], [0.25, 4.21, 45.21], [-0.46, 3.24, 43.1], [1.8, 3.27, 43.26], [0.2, 1.08, 43.26], [5.64, 8.55, 41.26], [-1.21, 2.21, 41.26], [0.3, 4.27, 41.26], [-0.46, 3.24, 39.33], [1.81, 3.28, 39.33], [0.2, 1.07, 39.33], [5.64, 8.55, 37.4], [-1.2, 2.22, 37.39], [0.29, 4.26, 37.39], [-0.46, 3.24, 35.51], [1.81, 3.29, 35.36], [0.19, 1.07, 35.4], [5.63, 8.56, 33.53], [-1.18, 2.27, 33.44], [0.26, 4.2, 33.43], [2.55, 4.3, 45.1], [1.93, 6.52, 45.21], [3.35, 8.46, 45.21], [2.64, 7.49, 43.1], [4.9, 7.52, 43.26], [3.3, 5.33, 43.26], [2.55, 4.3, 41.26], [1.88, 6.46, 41.26], [3.39, 8.52, 41.26], [2.64, 7.49, 39.33], [4.9, 7.53, 39.33], [3.29, 5.32, 39.33], [2.55, 4.3, 37.39], [1.89, 6.46, 37.4], [3.38, 8.52, 37.39], [2.63, 7.49, 35.53], [4.89, 7.53, 35.39], [3.29, 5.32, 35.36], [2.55, 4.31, 33.49], [1.94, 6.52, 33.44], [3.32, 8.47, 33.46], [2.72, 10.68, 45.1], [-4.08, 4.39, 45.21], [-2.67, 6.33, 45.21], [-3.38, 5.37, 43.1], [-1.12, 5.4, 43.26], [-2.71, 3.2, 43.26], [2.73, 10.68, 41.26], [-4.13, 4.33, 41.26], [-2.62, 6.4, 41.26], [-3.37, 5.37, 39.33], [-1.11, 5.41, 39.33], [-2.72, 3.2, 39.33], [2.72, 10.68, 37.39], [-4.12, 4.35, 37.38], [-2.63, 6.4, 37.38], [-3.38, 5.37, 35.5], [-1.11, 5.4, 35.38], [-2.72, 3.2, 35.38], [2.72, 10.67, 33.51], [-4.08, 4.37, 33.43], [-2.64, 6.3, 33.44], [-0.37, 6.43, 45.1], [-0.99, 8.64, 45.21], [0.43, 10.58, 45.21], [-0.28, 9.62, 43.1], [1.98, 9.65, 43.26], [0.38, 7.45, 43.26], [-0.37, 6.43, 41.26], [-1.03, 8.58, 41.26], [0.47, 10.65, 41.26], [-0.28, 9.62, 39.33], [1.98, 9.66, 39.33], [0.38, 7.45, 39.33], [-0.37, 6.43, 37.4], [-1.03, 8.59, 37.39], [0.46, 10.64, 37.39], [-0.28, 9.62, 35.51], [1.98, 9.66, 35.38], [0.38, 7.44, 35.39], [-0.36, 6.42, 33.51], [-0.94, 8.62, 33.49], [0.44, 10.58, 33.43], [-0.2, 12.8, 45.1], [-7.0, 6.52, 45.21], [-5.59, 8.46, 45.21], [-6.29, 7.49, 43.1], [-4.04, 7.52, 43.26], [-5.63, 5.33, 43.26], [-0.19, 12.8, 41.26], [-7.05, 6.46, 41.26], [-5.54, 8.52, 41.26], [-6.29, 7.49, 39.33], [-4.03, 7.53, 39.33], [-5.64, 5.32, 39.33], [-0.19, 12.8, 37.38], [-7.03, 6.47, 37.38], [-5.55, 8.51, 37.38], [-6.28, 7.49, 35.5], [-4.02, 7.54, 35.29], [-5.64, 5.32, 35.37], [-0.2, 12.8, 33.48], [-6.97, 6.5, 33.46], [-5.61, 8.48, 33.43], [-3.29, 8.55, 45.1], [-3.91, 10.77, 45.21], [-2.49, 12.71, 45.21], [-3.2, 11.74, 43.1], [-0.94, 11.78, 43.26], [-2.54, 9.58, 43.26], [-3.29, 8.55, 41.26], [-3.95, 10.71, 41.26], [-2.45, 12.78, 41.26], [-3.2, 11.74, 39.33], [-0.94, 11.78, 39.33], [-2.54, 9.57, 39.33], [-3.29, 8.56, 37.34], [-3.94, 10.73, 37.38], [-2.45, 12.76, 37.38], [-3.2, 11.75, 35.49], [-0.94, 11.79, 35.37], [-2.55, 9.58, 35.29], [-3.27, 8.55, 33.36], [-3.95, 10.8, 33.44], [-2.49, 12.7, 33.42], [-3.11, 14.93, 45.1], [-9.92, 8.64, 45.21], [-8.51, 10.58, 45.21], [-9.21, 9.62, 43.1], [-6.96, 9.65, 43.26], [-8.55, 7.45, 43.26], [-3.11, 14.93, 41.26], [-9.97, 8.58, 41.26], [-8.46, 10.65, 41.26], [-9.21, 9.62, 39.33], [-6.95, 9.66, 39.33], [-8.56, 7.45, 39.33], [-3.11, 14.93, 37.34], [-9.96, 8.59, 37.39], [-8.47, 10.64, 37.38], [-9.21, 9.62, 35.51], [-6.95, 9.66, 35.39], [-8.55, 7.45, 35.3], [-3.12, 14.95, 33.37], [-9.97, 8.69, 33.49], [-8.51, 10.6, 33.4], [-6.21, 10.68, 45.1], [-6.82, 12.9, 45.21], [-5.41, 14.83, 45.21], [-6.12, 13.87, 43.1], [-3.86, 13.9, 43.26], [-5.46, 11.71, 43.26], [-6.21, 10.68, 41.26], [-6.87, 12.83, 41.26], [-5.37, 14.9, 41.26], [-6.12, 13.87, 39.33], [-3.86, 13.91, 39.33], [-5.46, 11.7, 39.33], [-6.21, 10.68, 37.4], [-6.86, 12.84, 37.38], [-5.37, 14.89, 37.39], [-6.12, 13.86, 35.51], [-3.85, 13.92, 35.29], [-5.47, 11.7, 35.38], [-6.22, 10.68, 33.52], [-6.84, 12.9, 33.39], [-5.45, 14.85, 33.47]], "largest_force_eV_per_A": 0.026}, "notes_on_the_results": {"warnings": ["CsGeI₃'s bare levels, and so the dipole, are those of its partly filled plane, and may be far from a real surface's. So may the line-up, where the crystals hardly bond.", "The joined cell has rearranged, moving an atom of I in CsGeI₃ by 2.5 Å, and another search could end elsewhere."]}, "run_times": ["structure search with the learned potential PET-MAD and D3 (258 atoms): 741 s on 16 vCPUs (AMD EPYC).", "r²SCAN+rVV10 potentials and edges of a bulk crystal in our DFT code (5 atoms): 18 s on 16 vCPUs (AMD EPYC).", "HSE06 band edges of a bulk crystal in our DFT code (5 atoms): 12 s on 16 vCPUs (AMD EPYC).", "r²SCAN+rVV10 relaxation of a slab in our DFT code, 3 runs (90 to 258 atoms): 323 to 2,616 s each on 16 vCPUs (Intel Xeon).", "r²SCAN+rVV10 single point of a slab in our DFT code (258 atoms): 867 s on 60 vCPUs (Intel Xeon).", "r²SCAN+rVV10 single point of a slab in our DFT code, 2 runs (90 to 168 atoms): 154 to 241 s each on 16 vCPUs (Intel Xeon)."]}